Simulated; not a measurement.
{"formula": "CuCrSe4", "space_group": "P2_1/c", "property": "orbital make-up of the electronic states", "method": {"name": "r²SCAN, with Löwdin's projections of the states", "program": "our DFT code", "known_error": "In our tests on 61 crystals, our DFT code and VASP agreed within 0.05 eV on a centre and 1 point on a share nine times in ten, but another choice of orbitals often changes a share by 10 to 60% of itself, and typically moves a centre by 0.1 eV, or by 0.3 for an early metal's d and 0.7 for a metal's p."}, "notes": ["Our DFT code projects the states on free atoms' orbitals, made orthogonal by Löwdin's method, and our own script averages over energy, so counts and shares are approximate.", "A shell's centre is the mean energy of the middle 80% of its filled states, over all its element's atoms, and its marks are the means around their 10% and 90% points. Its count includes its share of the bonds, so a formally empty shell has one too.", "Energies are from the Fermi level, and states are counted down to −12 eV, or −17 for Cr 3d and Se 4p. A shell may have gaps between its marks, so its centre is a mean and needn't be a level. Weight in a distant band can pull a mark far out, and the centre too.", "Densities of states are of both spins, and are converged to about 5%, except beside narrow peaks and in dips. Those at the Fermi level are averaged over about 0.1 eV, so beside a steep edge they take in its tail.", "The rest of the states lies in shells that aren't named, such as most elements' outer s, or in no orbital, as between the atoms. Most metals' empty p shells aren't projected on, so their neighbours' counts and shares take in part of that weight.", "These states are calculated without spin–orbit coupling, which would split Se 4p.", "The remaining notes are on the crystal's structure and ground state.", "Without a U, r²SCAN can turn an insulating sulfide or selenide with moments into a metal, as r²SCAN did GaV₄S₈ in our tests, though most such metals had no gap in HSE06 either.", "r²SCAN can give a metal moments that are too large, or that the real one lacks, and can choose the wrong order."], "structure": {"cell": {"a": 6.174, "b": 6.133, "c": 6.12, "beta": 90.38}, "sites": [["Cu", "2a", 0, 0, 0], ["Cr", "2d", 0.5, 0, 0.5], ["Se", "4e", 0.1159, 0.107, 0.3867], ["Se", "4e", 0.3894, 0.6196, 0.3824]], "relaxed_in": "r²SCAN", "starting_structure": "a guess, made by putting other elements into another crystal's structure, and relaxing or resizing it with learned potentials"}, "values": {"filled_shells": {"Cu 3d": {"electrons_per_atom": 9.7, "centre_eV": -2.47, "lower_mark_eV": -3.9, "upper_mark_eV": -1.1}, "Cr 3d": {"electrons_per_atom": 4.8, "centre_eV": -2.99, "lower_mark_eV": -5.6, "upper_mark_eV": -1.6}, "Se 4p": {"electrons_per_atom": 4.4, "centre_eV": -4.31, "lower_mark_eV": -6.8, "upper_mark_eV": -1.6}}, "states_at_the_fermi_level_per_eV_per_atom": 0.26, "mean_states_per_eV_per_atom_in_ranges_from_the_fermi_level": {"−1.5 to 0 eV": 0.44, "−0.3 to 0 eV": 0.15, "0 to 0.3 eV": 0.4, "0 to 1.5 eV": 0.56}, "shares_at_the_fermi_level_percent": {"Se 4p": 55, "Cr 3d": 28, "Cu 3d": 10, "the rest": 8}, "states_at_the_fermi_level_per_eV_per_atom_of_its_element": {"Cu 3d": 0.15, "Cr 3d": 0.42, "Se 4p": 0.21}}, "ground_state": {"method": "r²SCAN", "program": "our DFT code", "energy_above_hull_meV_per_atom": 58, "magnetic_order": "antiferromagnetic"}, "notes_on_the_results": {"notes": ["Within 1.5 eV of the Fermi level the density of states, per eV and atom and averaged over about 0.1 eV, is highest (0.89) at −0.90 eV. It stays above half of that from −1.33 to −0.63 eV. Within 1.5 eV of the Fermi level it is lowest (0.059) at the lower end of that range."]}, "run_times": {"this_property": ["Our DFT code, r²SCAN single point with density of states (24 atoms, 108 k-points, 726-point k-mesh for the density of states, spin-polarised): 4.5 min on 16 vCPUs (Intel Xeon)."]}}